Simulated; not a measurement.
{"formula": "K5SiO4(OH)", "space_group": "C2/m", "property": "band gap", "method": {"name": "HSE06, without phonons or spin–orbit coupling, but for the values that name the coupling", "program": "dft", "known_error": "In our tests on crystals other than halides to which it gave 4 to 6 eV, HSE06 missed 14 measured band gaps by 0.4 eV on average, nearly always too narrow, and 28 edges of absorption by as much, either way."}, "notes": ["Coordinates of k are in the reciprocal axes of the conventional cell."], "values": {"band_gap_eV": 4.77, "gap_type": "indirect", "valence_top_at": "zone-boundary point k = (0, 1, 0)", "conduction_bottom_at": "Γ", "least_direct_gap_eV": 4.84, "least_direct_gap_at": "Γ", "band_gap_with_spin_orbit_eV": 4.77}, "structure": {"cell": {"a": 7.041, "b": 10.273, "c": 11.445, "beta": 106.68}, "sites": [["K", "4g", 0, 0.1908, 0], ["K", "4i", 0.2232, 0, 0.4655], ["K", "4i", 0.2897, 0, 0.8993], ["K", "8j", 0.1531, 0.2605, 0.3046], ["H", "4h", 0, 0.292, 0.5], ["Si", "4i", 0.3299, 0, 0.1976], ["O", "4h", 0, 0.1982, 0.5], ["O", "4i", 0.0982, 0, 0.2031], ["O", "4i", 0.4854, 0, 0.3358], ["O", "8j", 0.1277, 0.3697, 0.8759]], "relaxed_in": "r²SCAN", "starting_structure": "a guess, made by putting other elements into another crystal's structure, and relaxing or resizing it with learned potentials"}, "ground_state": {"method": "r²SCAN", "program": "dft", "energy_above_hull_meV_per_atom": 0, "band_gap_eV": 3.8, "magnetic_order": "none"}, "notes_on_the_results": {"notes": ["Spin–orbit coupling doesn't change the gap in r²SCAN on this structure, and so is taken not to change HSE06's."]}, "run_times": {"this_property": ["HSE06 single point with band energies (24 atoms, 12 k-points, bands at 5 k-points): 12 s on 16 vCPUs (AMD EPYC).", "r²SCAN+SOC single point with band energies (24 atoms, 30 k-points, with a search for the band edges over many further k-points): 20 s on 16 vCPUs (AMD EPYC).", "Together these used 8.5 vCPU-minutes.", "Of these, the runs added for a study of the band edges with spin–orbit coupling (methods run: r²SCAN+SOC) used 5.3 vCPU-minutes.", "A calculation may also rest on runs that weren't added for it."]}}